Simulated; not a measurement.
{"property": "migration barrier, by several methods", "host": "AlAs", "host_structure": "zinc-blende", "defect": "interstitial Li", "charge": 1, "unpaired_electrons": 0, "definition": "The highest point of the lowest path that was found on which the guest can travel without end in at least one direction, counted from the defect's lowest form (a form is a relaxed local minimum), at a fixed charge and spin. As for diffusion in equilibrium, the path needn't pass through that form, though a guest that starts there has to get out of it first. The guest may take a host atom's site while that atom stays beside it (within 3.3 Å for the lowest form, unless the path has a lower one, and about 4.7 Å on the way, or 0.3 Å more in the larger cell). It leaves out the energy to form the defect, and any trapping at others. That path is r²SCAN's, for travel in all three dimensions. Only this charge was tried. It needn't be the stable one at a given Fermi level.", "in_every_method": "The structures are r²SCAN's, in fixed supercells on the host's r²SCAN lattice, and the other methods' values are at those. A method shares the doubts of those that it builds on. There is no zero-point, thermal or spin–orbit term, and the two functionals have no added dispersion term. The values are for supercells with no spin polarisation, and a state with opposite moments on two parts of the defect can be lower. A charged cell has a uniform background, and no correction, which would nearly cancel in a barrier.", "check_against_measurements": "The measured barriers were of guests and vacancies, mostly in silicon, all under 2.1 eV, and none of a halogen. RPA+ and CCSD(T) came no nearer than r²SCAN. The search can miss a lower form or path, which no later method would mend, and a measured barrier can include trapping or be along a harder direction.", "methods": [{"method": "r²SCAN", "program": "dft", "how": "Plane-wave PAW DFT, on the host's r²SCAN lattice, with the supercell fixed and all atoms free. Forms were relaxed from many starts and joined by climbing-image elastic bands, in r²SCAN at 420 eV, in 64 sites with 2×2×2 k-points. The search then went on from its low forms and hops in 216 sites with one mean-value k-point. In all it took 41 relaxations and 10 bands in r²SCAN. r²SCAN's barrier is from single points on the deciding structures, at 520 eV with 2×2×2 k-points. Those runs were made earlier, and aren't among the times below.", "known_error": "It missed 20 measured barriers in covalent semiconductors by 0.11 eV on average (at worst 0.75 too low).", "barrier_eV": 0.69}, {"method": "HSE06", "program": "dft", "how": "r²SCAN's value, plus the change from r²SCAN to HSE06 in self-consistent single points, in 64 sites at 520 eV with 2×2×2 k-points.", "known_error": "It missed 20 measured barriers in covalent semiconductors by 0.14 eV on average (at worst 0.76 too low).", "barrier_eV": 0.67}, {"method": "RPA+ on r²SCAN's orbitals", "program": "dft", "how": "r²SCAN's value, plus the change from r²SCAN to exact exchange with random-phase correlation and a local short-range correction, evaluated once on r²SCAN's orbitals. That is for the whole cell of 64 sites at 500 eV, without the cores' correlation, at the one k-point (½, ½, 0).", "known_error": "It missed 19 measured barriers in covalent semiconductors by 0.11 eV on average (at worst 0.78 too low). Another k-point moved its change by up to 0.24 eV in a test with a small gap, and by 0.03 or less in four others.", "barrier_eV": 0.69, "each_run_with_its_scf": ["9.8 minutes on 32 vCPUs, with 19 GiB", "15.2 minutes on 32 vCPUs, with 19 GiB"]}, {"method": "RPA+ on HSE06's orbitals", "program": "dft", "how": "HSE06's value, plus the change from HSE06 to exact exchange with random-phase correlation and a local short-range correction, evaluated once on HSE06's orbitals. That is for the whole cell of 64 sites at 500 eV, without the cores' correlation, at the one k-point (½, ½, 0).", "known_error": "It missed 20 measured barriers in covalent semiconductors by 0.11 eV on average (at worst 0.77 too low). Other k-points moved its change by up to 0.05 eV in five hops in Si and Ge.", "barrier_eV": 0.69, "each_run_with_its_scf": ["17.3 minutes on 32 vCPUs, with 25 GiB", "19.2 minutes on 32 vCPUs, with 25 GiB"]}, {"method": "CCSD(T) embedded in RPA+", "program": "dft", "how": "The value in RPA+ on HSE06's orbitals, plus the change when coupled cluster with singles, doubles and perturbative triples replaces it for 74 electrons on and around 1 Li, 4 As and 3 Al, in the same cell and at the same k-point. It keeps about 8 to 11 virtual natural orbitals for each occupied one, with an MP2 correction for more. The rest of the crystal stays in RPA+.", "known_error": "It missed 20 measured barriers in covalent semiconductors by 0.11 eV on average (at worst 0.73 too low). A larger region or more virtual orbitals moved it by up to 0.03 eV in five simple closed-shell hops.", "barrier_eV": 0.71, "each_run_with_its_scf_and_rpa": ["70.0 minutes on 60 vCPUs, with 53 GiB", "35.9 minutes on 60 vCPUs, with 53 GiB"]}], "warnings_in_those_runs": {"correlation_precision": "With these settings, the correlated method runs partly below double precision."}, "structures": {"about": "r²SCAN's places in the smaller cell, in Å, of the atoms near the change, at the minimum and then at the saddle, where like atoms are paired by nearness. The saddle needn't lie beside the minimum, so the arrows needn't show a single hop, and an atom's periodic image may be nearer to the guest than the place that is shown. A star marks CCSD(T)'s region.", "unit_cell_ang": [[5.678, 0.0, 0.0], [0.0, 5.678, 0.0], [0.0, 0.0, 5.678]], "supercell_ang": [[0.0, -11.356, 0.0], [-11.356, 0.0, 0.0], [0.0, 0.0, -11.356]], "atoms": ["Li* 0.00 0.00 0.00 → 0.77 0.77 -0.77", "As* 1.43 -1.43 -1.43 → 1.44 -1.44 -1.44", "As* -1.43 1.43 -1.43 → -1.44 1.44 -1.44", "As* 1.43 1.43 1.43 → 1.44 1.44 1.44", "As* -1.43 -1.43 1.43 → -1.41 -1.41 1.41", "Al* 0.00 2.90 0.00 → -0.07 2.99 0.07", "Al* 2.90 0.00 0.00 → 2.99 -0.07 0.07", "Al* 0.00 0.00 -2.90 → -0.07 -0.07 -2.99", "Al -2.90 0.00 0.00 → -2.85 0.00 0.00", "Al 0.00 -2.90 0.00 → 0.00 -2.85 0.00", "Al 0.00 0.00 2.91 → 0.00 0.00 2.85"]}, "run_times": ["r²SCAN single point, in the DFT code, 2 runs (65 atoms): 23 to 28 s each on 16 vCPUs (AMD EPYC).", "HSE06 single point, in the DFT code, 2 runs (65 atoms): 128 to 147 s each on 16 vCPUs (AMD EPYC).", "RPA+ single point on r²SCAN's orbitals, in the DFT code, 2 runs (65 atoms): 591 to 916 s each on 32 vCPUs (AMD EPYC).", "RPA+ single point on HSE06's orbitals, in the DFT code, 2 runs (65 atoms): 1,041 to 1,155 s each on 32 vCPUs (AMD EPYC).", "CCSD(T) within RPA+ single point on HSE06's orbitals, in the DFT code, with no result, 2 runs (65 atoms): 1,767 to 1,805 s each on 32 vCPUs (AMD EPYC).", "CCSD(T) within RPA+ single point on HSE06's orbitals, in the DFT code, 2 runs (65 atoms): 2,157 to 4,205 s each on 60 vCPUs (AMD EPYC, Intel Xeon)."]}